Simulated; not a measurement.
{"material": "F-43m GaAs(100) on P4/nmm Ba₂OTe(001)", "family": "junctions of semiconductors and insulators", "design": {"substrate": "Ba2OTe", "film": "GaAs", "fit": 1}, "method": "One abrupt interface between two stoichiometric slabs in vacuum, at 0 K, with the film strained to the substrate. Indices are on the axes of each space group's standard setting. Each crystal was relaxed beforehand in r²SCAN+rVV10 in VASP. The learned potential PET-MAD ranked its faces and endings, and with D3 chose the arrangement, and but for magnetic metals and some other magnets set the film's thinning and inner displacements and each slab's far face, which DFT holds as they are. r²SCAN+rVV10 in our DFT code (PAW, 480 eV, dipole correction) relaxed up to 6 Å on each side of the interface, and the same atoms of each slab alone, for up to three pairs of endings. The values are those of the pair with the highest work of separation less the cost of its two cuts, which is the potential's less what the bare slabs gain in DFT. Band edges are those of the unstrained bulk crystals in HSE06, plus any spin–orbit shift from r²SCAN in VASP, lined up by the atoms' potentials in each slab's middle, and followed to the interface along any field there.", "check_against_measurements": {"summary": "The valence offsets were compared with published measurements on 103 pairs, whatever face was measured, and the conduction offsets on 40, many of them derived from measured gaps. They were 0.91 and 0.93 eV off (root mean square). Half of the valence offsets were within 0.38 eV, but 19 missed by over 1 eV, and the worst by 3.9 eV. Sorted afterwards, those with a face that is said to be made neutral by a partly filled plane, or with a warning of a field, did no better than predicting no change, and those with a gap of over 6 eV were about 1.2 eV off. The work and the dipole are unchecked. About a fifth of the library was added after this comparison: most of its magnets, ordered alloys and semimetals, every crystal of over 24 atoms, and those with Pr, Nd or a noble gas.", "properties": {"valence offset": {"bar": "missed, with a mean error in a change of 0.92 eV, against a bar of 0.35 and 1.76 for predicting no change", "least_change_taken_as_resolved": "0.95 eV"}, "conduction offset": {"bar": "missed, with a mean error in a change of 0.70 eV, against a bar of 0.35 and 1.42 for predicting no change", "least_change_taken_as_resolved": "0.95 eV"}}}, "known_limit": "Our DFT code often warns that a k-mesh, which is shifted off Γ, lacks the crystal's symmetry. For 107 bulk crystals with that warning, the HSE06 gaps were within 0.1 eV of VASP's. Its effect on the slabs is untested.", "warnings": ["Nothing tests how far the two crystals would react in time, or whether this interface could be grown. Other faces, endings or oxygen contents can give very different values."], "caution": "Some of these results are doubtful; see the notes after them.", "substrate": {"formula": "Ba2OTe", "space_group": "P4/nmm", "lattice_lengths_A": [5.042, 5.042, 9.982], "face": "(001)", "cells_in_the_ending": 1, "outer_planes_before_relaxing": "Ba, Te at 0.4 Å, O at 2.4 Å", "on_the_relaxed_bare_face": "each element's outermost atom lies at a depth of 0.0 Å for Ba, 0.3 Å for Te and 2.4 Å for O", "hse06_gap_eV": 2.42, "r2scan_rvv10_gap_without_spin_orbit_coupling_eV": 2.1, "spin_orbit_coupling_included": true, "bare_ionisation_energy_eV": 4.44, "bare_electron_affinity_eV": 2.03}, "film": {"formula": "GaAs", "space_group": "F-43m", "lattice_lengths_A": [5.65, 5.65, 5.65], "face": "(100)", "cells_in_the_ending": 2, "outer_planes_before_relaxing": "Ga, As₂ at 1.4 Å, Ga₂ at 2.8 Å", "on_the_relaxed_bare_face": "each element's outermost atom lies at a depth of 0.0 Å for Ga and 0.1 Å for As", "note": "The lattice lengths are the unstrained crystal's, and the bare levels the strained film's.", "hse06_gap_eV": 1.31, "r2scan_rvv10_gap_without_spin_orbit_coupling_eV": 1.02, "spin_orbit_coupling_included": true, "bare_ionisation_energy_eV": 4.85, "bare_electron_affinity_eV": 3.55}, "fit": "8 cells of GaAs(100) on 5 of Ba₂OTe(001), with [001] along [120], in 127.1 Å² and 208 atoms; the film is strained by −0.2% and −0.2% in the plane and +0.2% along its normal", "values": {"valence_offset_eV": 0.89, "conduction_offset_eV": -0.22, "work_of_separation_J_per_m2": 0.51, "shortest_distance_across_A": 2.68, "interface_dipole_eV": 1.3, "alignment": "straddling (type I), with the lower conduction edge in GaAs and the higher valence edge in GaAs"}, "standard_errors": {}, "definitions": {"valence_offset_eV": "The film's valence edge less the substrate's.", "conduction_offset_eV": "The film's conduction edge less the substrate's.", "work_of_separation_J_per_m2": "The energy to part the interface into two relaxed slabs, with the film still strained.", "shortest_distance_across_A": "The shortest distance between an atom of the substrate and one of the film.", "interface_dipole_eV": "How far joining raises the film's levels against the substrate's, from where a common vacuum level puts them."}, "search": ["the learned potential PET-MAD, with D3's dispersion, relaxed 32 placings of 2 pairs of endings, and has a work of separation of 0.47 J/m² for this one", "Ba₂OTe ends, before relaxing and in one cell of its face, in Ba, Te at 0.4 Å, O at 2.4 Å", "GaAs(100) is made neutral by a partly filled outer plane, and ends, before relaxing and in 2 cells of its face, in Ga, As₂ at 1.4 Å, Ga₂ at 2.8 Å"], "other_endings": ["in the same DFT with GaAs ending in As, Ga₂ at 1.4 Å, As₂ at 2.8 Å, which ranks 0.51 J/m² behind: valence offset −0.12 eV, conduction offset −1.23 eV, dipole +1.42 eV and work of separation 0.37 J/m², with a bare ionisation energy of 5.99 eV for GaAs and As–Te nearest across (its joined cell's furthest atom, of As, moved 0.76 Å; less sure, for states deep in a bare slab's gap)"], "bonding": "shortest distance across 2.68 Å (Ga–Te, the film's atom first); contacts within 1.17 times their covalent radii and 0.7 Å of both atoms' shortest: Ga–Te 1.6 per nm² at 2.68 Å, As–Ba 4.7 per nm² at 3.36–3.90 Å, Ga–Ba 1.6 per nm² at 3.63 Å", "structure": {"cell_A": [[5.042, 10.083, 0.0], [-10.083, 5.042, 0.0], [0.0, 0.0, 53.76]], "symbols": "Ba Te O Ba Ba O Te Ba Ba Te O Ba Ba O Te Ba Ba Te O Ba Ba O Te Ba Ba Te O Ba Ba O Te Ba Ba Te O Ba Ba O Te Ba Ba Te O Ba Ba O Te Ba Ba Te O Ba Ba O Te Ba Ba Te O Ba Ba O Te Ba Ba Te O Ba Ba O Te Ba Ba Te O Ba Ba O Te Ba Ga As As Ga Ga As As Ga Ga As As Ga Ga As As Ga Ga As As Ga Ga As As Ga Ga As As Ga Ga As As Ga Ga As As Ga Ga As As Ga Ga As As Ga Ga As As Ga Ga As As Ga Ga As As Ga Ga As As Ga Ga As As Ga Ga As As Ga Ga As As Ga Ga As As Ga Ga As As Ga Ga As As Ga Ga As As Ga Ga As As Ga Ga As As Ga Ga As As Ga Ga As As Ga Ga As As Ga Ga As As Ga Ga As As Ga Ga As As Ga Ga As As Ga Ga As As Ga", "substrate_atoms": 80, "positions_from_the_learned_potential_A": [[-5.04, 7.57, 6.93], [-2.52, 5.04, 7.26], [-5.04, 7.57, 9.31], [-5.05, 5.04, 10.22], [-2.53, 7.56, 10.22], [-2.52, 5.04, 11.1], [-5.04, 7.56, 13.18], [-2.52, 5.04, 13.54], [-5.04, 7.56, 16.85], [-2.52, 5.04, 17.2], [-5.04, 7.56, 19.29], [-5.07, 5.03, 20.19], [-2.56, 7.56, 20.16], [-2.51, 5.07, 21.07], [-5.05, 7.56, 22.94], [-2.73, 5.14, 23.52], [-5.04, 12.61, 6.93], [-2.52, 10.09, 7.26], [-5.04, 12.61, 9.31], [-5.05, 10.08, 10.22], [-2.53, 12.6, 10.22], [-2.52, 10.08, 11.1], [-5.04, 12.6, 13.18], [-2.52, 10.08, 13.54], [-5.04, 12.6, 16.85], [-2.52, 10.08, 17.2], [-5.04, 12.6, 19.29], [-5.03, 10.1, 20.19], [-2.53, 12.61, 20.21], [-2.48, 10.05, 21.12], [-5.1, 12.61, 22.93], [-2.52, 10.15, 23.55], [0.0, 2.52, 6.93], [-7.56, 5.04, 7.26], [0.0, 2.53, 9.31], [5.04, 10.08, 10.22], [-7.57, 7.56, 10.22], [-7.56, 5.04, 11.1], [-0.0, 2.52, 13.18], [-7.56, 5.04, 13.54], [-0.0, 2.52, 16.85], [-7.56, 5.04, 17.2], [-0.0, 2.52, 19.29], [5.01, 10.06, 20.18], [-7.53, 7.55, 20.15], [-7.63, 5.07, 21.12], [-0.12, 2.63, 23.29], [-7.6, 4.97, 23.55], [0.0, 7.57, 6.93], [-7.56, 10.09, 7.26], [0.0, 7.57, 9.31], [-0.01, 5.04, 10.22], [2.51, 7.56, 10.22], [2.52, 5.04, 11.1], [-0.0, 7.56, 13.18], [2.52, 5.04, 13.54], [-0.0, 7.56, 16.85], [2.52, 5.04, 17.2], [-0.0, 7.56, 19.29], [-0.01, 5.04, 20.18], [2.54, 7.55, 20.19], [2.48, 5.0, 21.06], [0.09, 7.43, 23.3], [-7.38, 9.97, 23.51], [-5.04, 2.52, 6.93], [2.52, 10.09, 7.26], [-5.04, 2.53, 9.31], [-0.01, 10.08, 10.22], [-2.53, 2.52, 10.22], [2.52, 10.08, 11.1], [0.0, 12.6, 13.18], [2.52, 10.08, 13.54], [0.0, 12.6, 16.85], [2.52, 10.08, 17.2], [0.0, 12.6, 19.29], [-0.01, 10.11, 20.17], [-2.55, 2.54, 20.2], [2.5, 10.08, 21.11], [-5.02, 2.52, 22.93], [2.5, 10.08, 23.54], [0.01, 11.34, 46.83], [0.36, 3.05, 46.73], [-2.87, 1.98, 46.73], [0.0, 5.03, 45.22], [-3.78, 3.77, 45.22], [-1.89, 4.41, 43.77], [-0.63, 0.62, 43.77], [-2.52, 6.29, 42.36], [-1.26, 2.51, 42.36], [0.63, 3.14, 40.95], [-3.15, 1.88, 40.95], [-0.0, 5.03, 39.53], [-3.78, 3.77, 39.53], [-1.89, 4.4, 38.12], [-0.63, 0.62, 38.12], [-0.0, 11.34, 36.7], [-1.26, 2.51, 36.7], [0.63, 3.14, 35.29], [-3.15, 1.88, 35.29], [-0.0, 5.03, 33.87], [-3.78, 3.77, 33.87], [-1.89, 4.4, 32.46], [-0.63, 0.62, 32.46], [0.01, 11.33, 31.04], [-1.27, 2.51, 31.05], [0.61, 3.14, 29.64], [-3.13, 1.84, 29.62], [2.51, 10.07, 28.12], [-3.72, 3.69, 28.17], [-1.91, 4.57, 26.72], [-0.54, 0.35, 26.66], [-0.94, 2.56, 25.84], [-2.51, 6.29, 46.83], [2.88, 8.09, 46.73], [-0.35, 7.02, 46.73], [2.52, 10.07, 45.22], [-1.26, 8.82, 45.22], [0.63, 9.45, 43.77], [1.89, 5.66, 43.77], [-0.0, 11.34, 42.36], [1.26, 7.56, 42.36], [3.15, 8.19, 40.95], [-0.63, 6.92, 40.95], [2.52, 10.08, 39.53], [-1.26, 8.82, 39.53], [0.63, 9.45, 38.12], [1.89, 5.66, 38.12], [-2.52, 6.29, 36.7], [1.26, 7.56, 36.7], [3.15, 8.19, 35.29], [-0.63, 6.92, 35.29], [2.52, 10.08, 33.87], [-1.26, 8.82, 33.87], [0.63, 9.45, 32.46], [1.89, 5.66, 32.46], [-2.52, 6.3, 31.03], [1.26, 7.56, 31.05], [3.12, 8.22, 29.62], [-0.61, 6.91, 29.64], [-0.0, 5.03, 28.21], [-1.2, 8.78, 28.19], [0.53, 9.71, 26.65], [1.91, 5.5, 26.72], [0.92, 7.5, 25.84], [-5.04, 13.86, 46.83], [-4.68, 5.57, 46.73], [-7.91, 4.5, 46.73], [-5.04, 7.55, 45.22], [-8.82, 6.3, 45.22], [-6.93, 6.93, 43.77], [-5.67, 3.14, 43.77], [-7.56, 8.82, 42.36], [-6.3, 5.03, 42.36], [-4.41, 5.66, 40.95], [-8.19, 4.4, 40.95], [-5.04, 7.56, 39.53], [-8.82, 6.29, 39.53], [-6.93, 6.92, 38.12], [-5.67, 3.14, 38.12], [-5.04, 13.86, 36.7], [-6.3, 5.03, 36.7], [-4.41, 5.66, 35.29], [-8.19, 4.4, 35.29], [-5.04, 7.56, 33.87], [-8.82, 6.29, 33.87], [-6.93, 6.92, 32.46], [-5.67, 3.14, 32.46], [-5.06, 13.86, 31.04], [-6.29, 5.04, 31.06], [-4.41, 5.62, 29.6], [-8.19, 4.44, 29.65], [-2.52, 12.59, 28.28], [-8.89, 6.32, 28.19], [-7.05, 7.18, 26.69], [-5.62, 2.86, 26.71], [-6.28, 5.03, 26.99], [-7.56, 8.82, 46.83], [-2.16, 10.62, 46.73], [-5.39, 9.54, 46.73], [-2.52, 12.59, 45.22], [-6.3, 11.34, 45.22], [-4.41, 11.97, 43.77], [-3.15, 8.18, 43.77], [-5.04, 13.86, 42.36], [-3.78, 10.08, 42.36], [-1.89, 10.71, 40.95], [-5.67, 9.45, 40.95], [-2.52, 12.6, 39.53], [-6.3, 11.34, 39.53], [-4.41, 11.97, 38.12], [-3.15, 8.19, 38.12], [-7.56, 8.82, 36.7], [-3.78, 10.08, 36.7], [-1.89, 10.71, 35.29], [-5.67, 9.45, 35.29], [-2.52, 12.6, 33.87], [-6.3, 11.34, 33.87], [-4.41, 11.97, 32.46], [-3.15, 8.19, 32.46], [-7.57, 8.81, 31.03], [-3.79, 10.07, 31.05], [-1.89, 10.66, 29.65], [-5.67, 9.48, 29.6], [-5.05, 7.55, 28.2], [-6.37, 11.42, 28.16], [-4.46, 12.25, 26.72], [-3.04, 7.92, 26.69], [-3.81, 10.07, 27.0]], "relaxed_positions_A": [[-5.04, 7.57, 6.93], [-2.52, 5.04, 7.26], [-5.04, 7.57, 9.31], [-5.05, 5.04, 10.22], [-2.53, 7.56, 10.22], [-2.52, 5.04, 11.1], [-5.04, 7.56, 13.18], [-2.52, 5.04, 13.54], [-5.04, 7.56, 16.85], [-2.52, 5.04, 17.2], [-5.04, 7.56, 19.29], [-5.07, 5.03, 20.19], [-2.56, 7.56, 20.16], [-2.5, 5.07, 21.08], [-5.05, 7.56, 22.97], [-2.73, 5.13, 23.52], [-5.04, 12.61, 6.93], [-2.52, 10.09, 7.26], [-5.04, 12.61, 9.31], [-5.05, 10.08, 10.22], [-2.53, 12.6, 10.22], [-2.52, 10.08, 11.1], [-5.04, 12.6, 13.18], [-2.52, 10.08, 13.54], [-5.04, 12.6, 16.85], [-2.52, 10.08, 17.2], [-5.04, 12.6, 19.29], [-5.03, 10.09, 20.19], [-2.53, 12.61, 20.21], [-2.48, 10.05, 21.13], [-5.09, 12.6, 22.95], [-2.5, 10.15, 23.54], [0.0, 2.52, 6.93], [-7.56, 5.04, 7.26], [0.0, 2.53, 9.31], [5.04, 10.08, 10.22], [-7.57, 7.56, 10.22], [-7.56, 5.04, 11.1], [0.0, 2.52, 13.18], [-7.56, 5.04, 13.54], [0.0, 2.52, 16.85], [-7.56, 5.04, 17.2], [0.0, 2.52, 19.29], [5.02, 10.06, 20.17], [-7.53, 7.55, 20.15], [-7.63, 5.07, 21.13], [-0.09, 2.63, 23.3], [-7.6, 4.97, 23.54], [0.0, 7.57, 6.93], [-7.56, 10.09, 7.26], [0.0, 7.57, 9.31], [-0.01, 5.04, 10.22], [2.51, 7.56, 10.22], [2.52, 5.04, 11.1], [0.0, 7.56, 13.18], [2.52, 5.04, 13.54], [0.0, 7.56, 16.85], [2.52, 5.04, 17.2], [0.0, 7.56, 19.29], [-0.01, 5.04, 20.18], [2.54, 7.54, 20.19], [2.48, 5.01, 21.08], [0.07, 7.44, 23.3], [-7.38, 9.98, 23.52], [-5.04, 2.52, 6.93], [2.52, 10.09, 7.26], [-5.04, 2.53, 9.31], [-0.01, 10.08, 10.22], [-2.53, 2.52, 10.22], [2.52, 10.08, 11.1], [0.0, 12.6, 13.18], [2.52, 10.08, 13.54], [0.0, 12.6, 16.85], [2.52, 10.08, 17.2], [0.0, 12.6, 19.29], [0.01, 10.11, 20.17], [-2.55, 2.54, 20.2], [2.51, 10.08, 21.13], [-5.02, 2.52, 22.95], [2.51, 10.08, 23.55], [0.01, 11.33, 46.84], [0.36, 3.05, 46.74], [-2.87, 1.97, 46.74], [0.0, 5.03, 45.23], [-3.78, 3.77, 45.23], [-1.89, 4.41, 43.78], [-0.63, 0.62, 43.78], [-2.52, 6.29, 42.38], [-1.26, 2.51, 42.38], [0.63, 3.14, 40.96], [-3.15, 1.88, 40.96], [-0.0, 5.03, 39.55], [-3.78, 3.77, 39.55], [-1.89, 4.4, 38.13], [-0.63, 0.62, 38.13], [-0.0, 11.33, 36.72], [-1.26, 2.51, 36.72], [0.63, 3.14, 35.3], [-3.15, 1.88, 35.3], [-0.0, 5.03, 33.88], [-3.78, 3.77, 33.88], [-1.89, 4.4, 32.47], [-0.63, 0.62, 32.47], [0.02, 11.34, 31.05], [-1.27, 2.51, 31.06], [0.61, 3.14, 29.65], [-3.13, 1.84, 29.63], [2.52, 10.07, 28.13], [-3.72, 3.7, 28.19], [-1.91, 4.56, 26.73], [-0.54, 0.37, 26.67], [-0.91, 2.58, 25.84], [-2.52, 6.29, 46.84], [2.88, 8.09, 46.74], [-0.35, 7.02, 46.74], [2.52, 10.07, 45.23], [-1.26, 8.81, 45.23], [0.63, 9.45, 43.78], [1.89, 5.66, 43.78], [-0.0, 11.33, 42.38], [1.26, 7.55, 42.38], [3.15, 8.18, 40.96], [-0.63, 6.92, 40.96], [2.52, 10.07, 39.55], [-1.26, 8.81, 39.55], [0.63, 9.44, 38.13], [1.89, 5.66, 38.13], [-2.52, 6.29, 36.72], [1.26, 7.55, 36.72], [3.15, 8.18, 35.3], [-0.63, 6.92, 35.3], [2.52, 10.07, 33.88], [-1.26, 8.81, 33.88], [0.63, 9.44, 32.47], [1.89, 5.66, 32.47], [-2.51, 6.3, 31.05], [1.26, 7.56, 31.06], [3.13, 8.22, 29.63], [-0.62, 6.92, 29.65], [-0.0, 5.03, 28.22], [-1.21, 8.79, 28.2], [0.54, 9.69, 26.67], [1.91, 5.5, 26.73], [0.9, 7.49, 25.84], [-5.04, 13.85, 46.84], [-4.68, 5.57, 46.74], [-7.91, 4.5, 46.74], [-5.04, 7.55, 45.23], [-8.82, 6.29, 45.23], [-6.93, 6.93, 43.78], [-5.67, 3.14, 43.78], [-7.56, 8.81, 42.38], [-6.3, 5.03, 42.38], [-4.41, 5.66, 40.96], [-8.19, 4.4, 40.96], [-5.04, 7.55, 39.55], [-8.82, 6.29, 39.55], [-6.93, 6.92, 38.13], [-5.67, 3.14, 38.13], [-5.04, 13.86, 36.72], [-6.3, 5.03, 36.72], [-4.41, 5.66, 35.3], [-8.19, 4.4, 35.3], [-5.04, 7.55, 33.88], [-8.82, 6.29, 33.88], [-6.93, 6.92, 32.47], [-5.67, 3.14, 32.47], [-5.07, 13.85, 31.05], [-6.3, 5.04, 31.05], [-4.4, 5.63, 29.62], [-8.21, 4.43, 29.66], [-2.52, 12.59, 28.29], [-8.88, 6.31, 28.2], [-7.04, 7.19, 26.69], [-5.62, 2.87, 26.72], [-6.27, 5.04, 26.92], [-7.56, 8.81, 46.84], [-2.16, 10.61, 46.74], [-5.39, 9.54, 46.74], [-2.52, 12.59, 45.23], [-6.3, 11.34, 45.23], [-4.41, 11.97, 43.78], [-3.15, 8.18, 43.78], [-5.04, 13.86, 42.38], [-3.78, 10.07, 42.38], [-1.89, 10.7, 40.96], [-5.67, 9.44, 40.96], [-2.52, 12.59, 39.55], [-6.3, 11.33, 39.55], [-4.41, 11.96, 38.13], [-3.15, 8.18, 38.13], [-7.56, 8.81, 36.72], [-3.78, 10.07, 36.72], [-1.89, 10.7, 35.3], [-5.67, 9.44, 35.3], [-2.52, 12.59, 33.88], [-6.3, 11.33, 33.88], [-4.41, 11.96, 32.47], [-3.15, 8.18, 32.47], [-7.57, 8.81, 31.05], [-3.79, 10.07, 31.05], [-1.87, 10.68, 29.66], [-5.69, 9.48, 29.62], [-5.04, 7.55, 28.22], [-6.37, 11.41, 28.19], [-4.47, 12.24, 26.72], [-3.05, 7.92, 26.69], [-3.82, 10.06, 26.93]], "largest_force_eV_per_A": 0.044}, "notes_on_the_results": {"warnings": ["GaAs's bare levels, and so the dipole, are those of its partly filled plane, and may be far from a real surface's. So may the line-up, where the crystals hardly bond.", "The joined cell has rearranged, moving an atom of Ga in GaAs by 1.5 Å, and another search could end elsewhere."]}, "run_times": ["structure search with the learned potential PET-MAD and D3 (208 atoms): 417 s on 16 vCPUs (AMD EPYC).", "r²SCAN+rVV10 potentials and edges of a bulk crystal in our DFT code, 2 runs (2 to 8 atoms): 6 to 9 s each on 16 vCPUs (AMD EPYC, Intel Xeon).", "HSE06 band edges of a bulk crystal in our DFT code, 2 runs (2 to 8 atoms): 8 to 11 s each on 16 vCPUs (AMD EPYC, Intel Xeon).", "r²SCAN+rVV10 relaxation of a slab in our DFT code, 5 runs (80 to 208 atoms): 64 to 2,204 s each on 16 vCPUs (AMD EPYC).", "r²SCAN+rVV10 single point of a slab in our DFT code, 5 runs (80 to 208 atoms): 39 to 385 s each on 16 vCPUs (AMD EPYC, Intel Xeon)."]}